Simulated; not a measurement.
{"series": "Adsorption of the methylaluminium chlorides on β-Si₃N₄(0001) with 6.0 Si–H and 6.0 NH per nm²", "what_changes": "the number of Cl", "about": "These values are gathered from the members' own records, and the series may have further members that aren't given here. A pair of members is compared in the methods that have both. The methods disagree on it if two put it in opposite orders, each by more than any stated margin, and it's otherwise too close to tell if one is within that margin. Signs are counted likewise. A percentage is null where the mean size is within the margin. Agreement between methods doesn't show that they're right.", "quantities": [{"quantity": "adsorption energy, in eV", "methods_and_checks": ["Plane-wave PAW DFT, with one adsorbate in a periodic slab's cell. A learned potential proposed the poses, r²SCAN+rVV10 relaxed the best, and the other functionals took its lowest structure, which they relaxed again on metals and left as it was elsewhere, so another form may be lower in them. Each value is for the lowest structure found in which the adsorbate stays whole, counted from the clean slab and the free adsorbate, and is negative for binding. A member that reacted in every start, or in effect in its lowest structure, is missing. Reactions weren't searched for and no barrier was calculated, so a member with no remark on a lower product may be only metastable too. Members can also differ in their cell, as each one's coverage shows, and unlike surfaces in their slab's thickness and in how fully they're ended."], "members": [{"member": "AlMe3", "note": "0.7 per nm²; Al bonded to the surface's N at 2.19 Å; counted from the monomer, though its vapour can be largely dimers; its class is unchecked against measurements", "r²SCAN+rVV10": -0.99, "rev-vdW-DF2": -0.87, "RPBE-D3": -0.9, "HSE06-D3": -1.1, "ωB97M-V": -1.06}, {"member": "AlMe2Cl", "note": "0.7 per nm²; Al bonded to the surface's N at 2.13 Å, hydrogen-bonded; counted from the monomer, though its vapour can be largely dimers; its class is unchecked against measurements", "r²SCAN+rVV10": -1.14, "rev-vdW-DF2": -1.02, "RPBE-D3": -1.06, "HSE06-D3": -1.28, "ωB97M-V": -1.21}, {"member": "AlCl3", "note": "0.7 per nm²; Al bonded to the surface's N at 2.03 Å, hydrogen-bonded; counted from the monomer, though its vapour can be largely dimers; its class is unchecked against measurements", "r²SCAN+rVV10": -1.58, "rev-vdW-DF2": -1.46, "RPBE-D3": -1.51, "HSE06-D3": -1.78, "ωB97M-V": -1.66}], "agreement": {"margin": 0.05, "all methods": {"on_each_member's_sign": {"agree": 3, "disagree": 0}, "on_each_pair's_order": {"agree": 3, "disagree": 0}}, "rev-vdW-DF2 against r²SCAN+rVV10": {"on_each_member's_sign": {"agree": 3, "disagree": 0}, "on_each_pair's_order": {"agree": 3, "disagree": 0}, "mean_difference": 0.12, "mean_absolute_difference_as_percent_of_the_mean_size": 9.7, "mean_absolute_difference_in_changes_between_members_as_percent_of_their_mean_size": 0.0}, "RPBE-D3 against r²SCAN+rVV10": {"on_each_member's_sign": {"agree": 3, "disagree": 0}, "on_each_pair's_order": {"agree": 3, "disagree": 0}, "mean_difference": 0.08, "mean_absolute_difference_as_percent_of_the_mean_size": 6.5, "mean_absolute_difference_in_changes_between_members_as_percent_of_their_mean_size": 3.4}, "HSE06-D3 against r²SCAN+rVV10": {"on_each_member's_sign": {"agree": 3, "disagree": 0}, "on_each_pair's_order": {"agree": 3, "disagree": 0}, "mean_difference": -0.15, "mean_absolute_difference_as_percent_of_the_mean_size": 12.1, "mean_absolute_difference_in_changes_between_members_as_percent_of_their_mean_size": 15.3}, "ωB97M-V against r²SCAN+rVV10": {"on_each_member's_sign": {"agree": 3, "disagree": 0}, "on_each_pair's_order": {"agree": 3, "disagree": 0}, "mean_difference": -0.0733, "mean_absolute_difference_as_percent_of_the_mean_size": 5.9, "mean_absolute_difference_in_changes_between_members_as_percent_of_their_mean_size": 1.7}}}]}